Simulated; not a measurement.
{"formula": "Cs2PbBi", "space_group": "Pbcm", "property": "Bader charges", "method": {"name": "r²SCAN+rVV10, with Bader's analysis of the density", "program": "our DFT code", "known_error": "In our tests on over 100 crystals, our DFT code's and VASP's mean charges of an element differed by 0.01 e in the median, and by about 0.3 e at most, in perchlorates, where our DFT code's match a calculation with all the electrons."}, "notes": ["A Bader charge is not an oxidation state: in a salt it's usually smaller, and in an alloy it also counts how the atoms share the space.", "Our own script averages the atoms' charges, and gives any maximum of the density on a bond between two like atoms of a non-metal or metalloid to those atoms.", "Electrons between the atoms, as in an electride, count as an atom's unless the density has a maximum there.", "The values leave out spin–orbit coupling."], "caution": "The crystal's structure or ground state is in some doubt; see the notes after the results.", "structure": {"cell": {"a": 7.405, "b": 14.414, "c": 6.749}, "sites": [["Cs", "4d", 0.1048, 0.1595, 0.25], ["Cs", "4d", 0.332, 0.4844, 0.25], ["Pb", "4c", 0.5959, 0.25, 0], ["Bi", "4d", 0.1718, 0.8858, 0.25]], "relaxed_in": "r²SCAN+rVV10", "starting_structure": "a guess, made by putting other elements into another crystal's structure, and relaxing or resizing it with learned potentials"}, "values": {"mean_charges_e": {"Cs": 0.66, "Pb": -0.29, "Bi": -1.03}, "mean_basin_volumes_Å3": {"Cs": 41.4, "Pb": 44.2, "Bi": 53.0}}, "ground_state": {"method": "r²SCAN+rVV10", "program": "our DFT code", "energy_above_hull_meV_per_atom": 0, "magnetic_order": "none"}, "notes_on_the_results": {"notes": ["The remaining notes are on the crystal's structure and ground state.", "The ground state's bands, in r²SCAN+rVV10, touch or overlap only slightly, and that functional can close a real gap.", "Spin–orbit coupling takes the ground state's density of states at the Fermi level from 0.15 to 0.10 per eV per atom."]}, "run_times": {"this_property": ["Our DFT code, r²SCAN+rVV10 single point with Bader charges (16 atoms, 144 k-points): 40 s on 16 vCPUs (Intel Xeon)."]}}